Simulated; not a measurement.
{"series": "Adsorption of the compounds MF4 on bare anatase TiO₂(101)", "what_changes": "the central atom M", "about": "These values are gathered from the members' own records, and the series may have further members that aren't given here. A pair of members is compared in the methods that have both. The methods disagree on it if two put it in opposite orders, each by more than any stated margin, and it's otherwise too close to tell if one is within that margin. Signs are counted likewise. A percentage is null where the mean size is within the margin. Agreement between methods doesn't show that they're right.", "quantities": [{"quantity": "adsorption energy, in eV", "methods_and_checks": ["Plane-wave PAW DFT, with one adsorbate in a periodic slab's cell. A learned potential proposed the poses, r²SCAN+rVV10 relaxed the best, and the other functionals took its lowest structure, which they relaxed again on metals and left as it was elsewhere, so another form may be lower in them. Each value is for the lowest structure found in which the adsorbate stays whole, counted from the clean slab and the free adsorbate, and is negative for binding. A member that reacted in every start, or in effect in its lowest structure, is missing. Reactions weren't searched for and no barrier was calculated, so a member with no remark on a lower product may be only metastable too. Members can also differ in their cell, as each one's coverage shows, and unlike surfaces in their slab's thickness and in how fully they're ended."], "members": [{"member": "CF4", "note": "0.9 per nm²; F bonded to the surface's Ti at 2.53 Å; its class is unchecked against measurements", "r²SCAN+rVV10": -0.33, "rev-vdW-DF2": -0.2, "RPBE-D3": -0.12, "HSE06-D3": -0.22, "ωB97M-V": -0.3}, {"member": "SiF4", "note": "0.9 per nm²; F bonded to the surface's Ti at 2.10 Å; the search also met a lower product of a reaction, at -1.29 eV in r²SCAN+rVV10; its class is unchecked against measurements", "r²SCAN+rVV10": -0.81, "rev-vdW-DF2": -0.48, "RPBE-D3": -0.21, "HSE06-D3": -0.69, "ωB97M-V": -0.75}, {"member": "SF4", "note": "0.9 per nm²; F bonded to the surface's Ti at 2.17 Å; the search also met a lower product of a reaction, at -1.17 eV in r²SCAN+rVV10; its class is unchecked against measurements", "r²SCAN+rVV10": -0.7, "rev-vdW-DF2": -0.53, "RPBE-D3": -0.35, "HSE06-D3": -0.61, "ωB97M-V": -0.67}, {"member": "TiF4", "note": "0.9 per nm²; Ti bonded to the surface's O at 2.18 Å; its class is unchecked against measurements", "r²SCAN+rVV10": -1.59, "rev-vdW-DF2": -1.14, "RPBE-D3": -0.79, "HSE06-D3": -1.41, "ωB97M-V": -1.47}], "agreement": {"margin": 0.05, "all methods": {"on_each_member's_sign": {"agree": 4, "disagree": 0}, "on_each_pair's_order": {"agree": 5, "disagree": 1}}, "rev-vdW-DF2 against r²SCAN+rVV10": {"on_each_member's_sign": {"agree": 4, "disagree": 0}, "on_each_pair's_order": {"agree": 5, "disagree": 0, "too_close_to_tell": 1}, "mean_difference": 0.27, "mean_absolute_difference_as_percent_of_the_mean_size": 31.5, "mean_absolute_difference_in_changes_between_members_as_percent_of_their_mean_size": 28.8}, "RPBE-D3 against r²SCAN+rVV10": {"on_each_member's_sign": {"agree": 4, "disagree": 0}, "on_each_pair's_order": {"agree": 5, "disagree": 1}, "mean_difference": 0.49, "mean_absolute_difference_as_percent_of_the_mean_size": 57.1, "mean_absolute_difference_in_changes_between_members_as_percent_of_their_mean_size": 51.9}, "HSE06-D3 against r²SCAN+rVV10": {"on_each_member's_sign": {"agree": 4, "disagree": 0}, "on_each_pair's_order": {"agree": 6, "disagree": 0}, "mean_difference": 0.125, "mean_absolute_difference_as_percent_of_the_mean_size": 14.6, "mean_absolute_difference_in_changes_between_members_as_percent_of_their_mean_size": 7.2}, "ωB97M-V against r²SCAN+rVV10": {"on_each_member's_sign": {"agree": 4, "disagree": 0}, "on_each_pair's_order": {"agree": 6, "disagree": 0}, "mean_difference": 0.06, "mean_absolute_difference_as_percent_of_the_mean_size": 7.0, "mean_absolute_difference_in_changes_between_members_as_percent_of_their_mean_size": 7.7}}}]}